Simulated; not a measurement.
{"formula": "Ba2Ag3P4", "space_group": "Ibam", "property": "orbital make-up of the electronic states", "method": {"name": "r²SCAN, with Löwdin's projections of the states", "program": "our DFT code", "known_error": "In our tests on 61 crystals, our DFT code and VASP agreed within 0.05 eV on a centre and 1 point on a share nine times in ten, but another choice of orbitals often changes a share by 10 to 60% of itself, and typically moves a centre by 0.1 eV, or by 0.3 for an early metal's d and 0.7 for a metal's p."}, "notes": ["Our DFT code projects the states on free atoms' orbitals, made orthogonal by Löwdin's method, and our own script averages over energy, so counts and shares are approximate.", "A shell's centre is the mean energy of the middle 80% of its filled states, over all its element's atoms, and its marks are the means around their 10% and 90% points. Its count includes its share of the bonds, so a formally empty shell has one too.", "Energies are from the Fermi level, and states are counted down to −12 eV, or −17 for Ba 5p and P 3p. A shell may have gaps between its marks, so its centre is a mean and needn't be a level. Weight in a distant band can pull a mark far out, and the centre too.", "Densities of states are of both spins, and are converged to about 5%, except beside narrow peaks and in dips. Those at the Fermi level are averaged over about 0.1 eV, so beside a steep edge they take in its tail.", "The rest of the states lies in shells that aren't named, such as most elements' outer s, or in no orbital, as between the atoms. Most metals' empty p shells aren't projected on, so their neighbours' counts and shares take in part of that weight.", "The empty d shell of Ba is projected on for the shares, and not for the counts.", "The d shell of Ba is wide enough to take in part of the neighbours' states, so its weight at the Fermi level can be too high.", "These states are calculated without spin–orbit coupling, which would split Ba 5p."], "structure": {"cell": {"a": 9.874, "b": 12.988, "c": 6.45}, "sites": [["Ba", "8j", 0.2038, 0.3897, 0], ["Ag", "4a", 0, 0, 0.25], ["Ag", "8g", 0, 0.2251, 0.25], ["P", "8j", 0.1321, 0.6455, 0], ["P", "8j", 0.1487, 0.1219, 0]], "relaxed_in": "r²SCAN", "starting_structure": "a guess, made by putting other elements into another crystal's structure, and relaxing or resizing it with learned potentials"}, "values": {"filled_shells": {"Ba 5p": {"electrons_per_atom": 6.0, "centre_eV": -13.74, "lower_mark_eV": -14.2, "upper_mark_eV": -12.7}, "Ag 4d": {"electrons_per_atom": 9.8, "centre_eV": -5.13, "lower_mark_eV": -6.1, "upper_mark_eV": -3.5}, "P 3p": {"electrons_per_atom": 4.2, "centre_eV": -3.39, "lower_mark_eV": -7.4, "upper_mark_eV": -0.8}}, "states_at_the_fermi_level_per_eV_per_atom": 0.26, "mean_states_per_eV_per_atom_in_ranges_from_the_fermi_level": {"−1.5 to 0 eV": 0.36, "−0.3 to 0 eV": 0.29, "0 to 0.3 eV": 0.2, "0 to 1.5 eV": 0.22}, "shares_at_the_fermi_level_percent": {"P 3p": 68, "Ag 4d": 11, "Ba 5d": 10, "the rest": 12}, "states_at_the_fermi_level_per_eV_per_atom_of_its_element": {"Ba 5d": 0.11, "Ag 4d": 0.083, "P 3p": 0.39}}, "ground_state": {"method": "r²SCAN", "program": "our DFT code", "energy_above_hull_meV_per_atom": 27, "magnetic_order": "none"}, "notes_on_the_results": {"notes": ["Within 1.5 eV of the Fermi level the density of states, per eV and atom and averaged over about 0.1 eV, is highest (0.49) at −1.20 eV. Within 1.5 eV of the Fermi level it is lowest (0.093) at +0.60 eV."]}, "run_times": {"this_property": ["Our DFT code, r²SCAN single point with density of states, 2 runs (18 atoms, 7×7×7 k-mesh, 12×12×12 k-mesh for the density of states): 1.7 to 1.9 min each on 16 vCPUs (AMD EPYC).", "Of these, the runs added for the analysis of the shells (methods run: r²SCAN) used 30 vCPU-minutes.", "Of these, the runs added for the analysis of the Fermi level (methods run: r²SCAN) used 27 vCPU-minutes.", "A calculation may also rest on runs that weren't added for it."]}}